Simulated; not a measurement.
{"series": "Paramagnetic pairs with Zn on a site of Al in α-Al₂O₃, at the charge 0", "what_changes": "its partner (a small v is a vacancy)", "about": "These values are gathered from the members' own records, and the series may have further members that aren't given here. A pair of members is compared in the methods that have both. The methods disagree on it if two put it in opposite orders, each by more than any stated margin, and it's otherwise too close to tell if one is within that margin. Signs are counted likewise. A percentage is null where the mean size is within the margin. Agreement between methods doesn't show that they're right.", "quantities": [{"quantity": "the principal hyperfine coupling of ²⁷Al, for the shell and along the axis where it's largest in HSE06, in MHz", "methods_and_checks": ["These are calculated by DFT in VASP, in HSE06, a dielectric-dependent PBE0, r²SCAN and PBEsol, all at HSE06's static structure, with no spin–orbit coupling. Even in the hybrids, a small isotropic part can be off by tens of per cent or more for that reason, as each record's tests on radicals show. Each cell has one k-point. For the same spin density a coupling goes as 1/S. Against measured couplings, HSE06's median error in size was 7% for nuclei other than transition-metal guests' own, which passed our check, and 39% for those, which missed it: d³ and d⁵ ions were too small, and the d⁷ and d⁸ ions of Co, Ni and Cu too large."], "members": [{"member": "C_O, S = 1/2", "note": "never the lowest charge", "HSE06": 62.6, "DD-PBE0": 62.9, "r²SCAN": 58.0, "PBEsol": 64.1}, {"member": "Ga_Al, S = 1/2", "HSE06": -23.4, "DD-PBE0": -25.2, "r²SCAN": -18.0, "PBEsol": -13.8}, {"member": "La_Al, S = 1/2", "HSE06": -15.6, "DD-PBE0": -16.5, "r²SCAN": -14.5, "PBEsol": -12.7}, {"member": "Mg_Al, S = 1", "HSE06": -13.6, "DD-PBE0": -14.3, "r²SCAN": -11.4, "PBEsol": -9.21}, {"member": "N_O, S = 1", "HSE06": -22.6, "DD-PBE0": -23.0, "r²SCAN": -24.4, "PBEsol": -21.3}, {"member": "Y_Al, S = 1/2", "HSE06": -20.7, "DD-PBE0": -21.7, "r²SCAN": -18.5, "PBEsol": -15.3}, {"member": "Zn_Al, S = 1", "HSE06": -11.0, "DD-PBE0": -12.0, "r²SCAN": -8.32, "PBEsol": -6.53}, {"member": "v_O, S = 1/2", "HSE06": 160.0, "DD-PBE0": 158.0, "r²SCAN": 163.0, "PBEsol": 167.0}], "agreement": {"margin": 1.0, "all methods": {"on_each_member's_sign": {"agree": 8, "disagree": 0}, "on_each_pair's_order": {"agree": 26, "disagree": 2}}, "DD-PBE0 against HSE06": {"on_each_member's_sign": {"agree": 8, "disagree": 0}, "on_each_pair's_order": {"agree": 27, "disagree": 0, "too_close_to_tell": 1}, "mean_difference": -0.938, "mean_absolute_difference_as_percent_of_the_mean_size": 2.5, "mean_absolute_difference_in_changes_between_members_as_percent_of_their_mean_size": 1.4}, "r²SCAN against HSE06": {"on_each_member's_sign": {"agree": 8, "disagree": 0}, "on_each_pair's_order": {"agree": 26, "disagree": 0, "too_close_to_tell": 2}, "mean_difference": 1.27, "mean_absolute_difference_as_percent_of_the_mean_size": 7.0, "mean_absolute_difference_in_changes_between_members_as_percent_of_their_mean_size": 5.7}, "PBEsol against HSE06": {"on_each_member's_sign": {"agree": 8, "disagree": 0}, "on_each_pair's_order": {"agree": 26, "disagree": 1, "too_close_to_tell": 1}, "mean_difference": 4.57, "mean_absolute_difference_as_percent_of_the_mean_size": 11.1, "mean_absolute_difference_in_changes_between_members_as_percent_of_their_mean_size": 5.4}}}, {"quantity": "the principal hyperfine coupling of ¹⁷O, for the shell and along the axis where it's largest in HSE06, in MHz", "methods_and_checks": ["These are calculated by DFT in VASP, in HSE06, a dielectric-dependent PBE0, r²SCAN and PBEsol, all at HSE06's static structure, with no spin–orbit coupling. Even in the hybrids, a small isotropic part can be off by tens of per cent or more for that reason, as each record's tests on radicals show. Each cell has one k-point. For the same spin density a coupling goes as 1/S. Against measured couplings, HSE06's median error in size was 7% for nuclei other than transition-metal guests' own, which passed our check, and 39% for those, which missed it: d³ and d⁵ ions were too small, and the d⁷ and d⁸ ions of Co, Ni and Cu too large."], "members": [{"member": "C_O, S = 1/2", "note": "never the lowest charge", "HSE06": -57.7, "DD-PBE0": -58.0, "r²SCAN": -62.0, "PBEsol": -57.3}, {"member": "Ga_Al, S = 1/2", "HSE06": -243.0, "DD-PBE0": -273.0, "r²SCAN": -213.0, "PBEsol": -141.0}, {"member": "La_Al, S = 1/2", "HSE06": -246.0, "DD-PBE0": -263.0, "r²SCAN": -250.0, "PBEsol": -181.0}, {"member": "Mg_Al, S = 1", "HSE06": -125.0, "DD-PBE0": -136.0, "r²SCAN": -120.0, "PBEsol": -80.1}, {"member": "N_O, S = 1", "HSE06": -21.2, "DD-PBE0": -20.8, "r²SCAN": -24.2, "PBEsol": -22.0}, {"member": "Y_Al, S = 1/2", "HSE06": -268.0, "DD-PBE0": -287.0, "r²SCAN": -270.0, "PBEsol": -183.0}, {"member": "Zn_Al, S = 1", "HSE06": -116.0, "DD-PBE0": -132.0, "r²SCAN": -95.9, "PBEsol": -63.9}, {"member": "v_O, S = 1/2", "HSE06": -36.1, "DD-PBE0": -36.5, "r²SCAN": -38.4, "PBEsol": -33.9}], "agreement": {"margin": 1.0, "all methods": {"on_each_member's_sign": {"agree": 8, "disagree": 0}, "on_each_pair's_order": {"agree": 27, "disagree": 1}}, "DD-PBE0 against HSE06": {"on_each_member's_sign": {"agree": 8, "disagree": 0}, "on_each_pair's_order": {"agree": 27, "disagree": 1}, "mean_difference": -11.7, "mean_absolute_difference_as_percent_of_the_mean_size": 8.5, "mean_absolute_difference_in_changes_between_members_as_percent_of_their_mean_size": 10.8}, "r²SCAN against HSE06": {"on_each_member's_sign": {"agree": 8, "disagree": 0}, "on_each_pair's_order": {"agree": 28, "disagree": 0}, "mean_difference": 4.94, "mean_absolute_difference_as_percent_of_the_mean_size": 6.4, "mean_absolute_difference_in_changes_between_members_as_percent_of_their_mean_size": 11.5}, "PBEsol against HSE06": {"on_each_member's_sign": {"agree": 8, "disagree": 0}, "on_each_pair's_order": {"agree": 28, "disagree": 0}, "mean_difference": 43.9, "mean_absolute_difference_as_percent_of_the_mean_size": 31.7, "mean_absolute_difference_in_changes_between_members_as_percent_of_their_mean_size": 40.0}}}]}